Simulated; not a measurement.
{"formula": "Hf2Mn5B4", "space_group": "Fmmm", "property": "magnetocrystalline anisotropy and orbital moments", "method": {"name": "r²SCAN with spin–orbit coupling, in the projected form, by second variation, summed by tetrahedra, without the spins' canting", "program": "dft", "known_error": "On 20 ferromagnetic metals in our tests, given their measured structures and orders, it had the measured easy direction for 16 and the anisotropy constant within a factor of two for 10, but another order can reverse its sign. r²SCAN has no unique form for spins that can tilt. On 60 random magnets with small cells, in the DFT code but with smearing, older PAW data and coarser k-meshes, the spin–orbit part in its multicollinear form, which we trust less, differed from the projected form's by a median of 21%, and had the other sign for 6."}, "notes": ["With so heavy an element, second variation can be a third off a self-consistent result.", "The anisotropy is for 0 K, and includes the dipolar energy. We haven't tested the orbital moments against measurements.", "The remaining notes are on the crystal's structure and ground state.", "r²SCAN can give a metal moments that are too large, or that the real one lacks, and can choose the wrong order."], "caution": "The crystal's structure or ground state is in some doubt; see the notes after the results.", "structure": {"cell": {"a": 4.797, "b": 9.144, "c": 11.309}, "sites": [["Hf", "8i", 0, 0, 0.3582], ["Mn", "4a", 0, 0, 0], ["Mn", "8e", 0.25, 0.25, 0], ["Mn", "8f", 0.25, 0.25, 0.25], ["B", "16m", 0, 0.1162, 0.1461]], "relaxed_in": "r²SCAN", "starting_structure": "a guess, made by putting other elements into a known structure and scaling its cell"}, "values": {"anisotropy_constant_MJ_per_m3": 0.35, "anisotropy_energy_meV_per_magnetic_atom": 0.068, "easy_axis": "b", "hard_axis": "a", "direction_is_clear_of_the_k_point_error": true, "orbital_moments_μB": {"spins along b": {"Mn2": 0.001, "Mn3": -0.007}, "spins along c": {"Mn2": 0.01, "Mn3": 0.007}}}, "ground_state": {"method": "r²SCAN", "program": "dft", "energy_above_hull_meV_per_atom": 227, "magnetic_order": "antiferromagnetic"}, "notes_on_the_results": {"notes": ["In the calculated order, spins are opposed in all of the Mn2–Mn2 pairs at 2.40 Å and in all of the Mn3–Mn3 pairs at 2.40 Å. An element's sites are numbered as they come in the structure. The real crystal's pattern can be another.", "Spin–orbit coupling is added to the collinear state by second variation. In r²SCAN the spin moments within atomic spheres are Mn2 ±2.98, Mn3 ±1.74 μB.", "The easiest direction is b. Spins along c cost 0.068 meV per magnetic atom more, and along a, the hardest, 0.286. The barrier between the first two is K = 0.350 MJ/m³, to within about 0.017 from the k-points and how they are summed.", "In meV per magnetic atom, the energy along c less that along b is made of +0.043 from spin–orbit coupling in second variation with smearing, +0.007 from removing the smearing and +0.019 from the dipolar fields between the atoms (without a sample's shape). Half the change in each element's spin–orbit energy is Hf +0.024, Mn +0.019, B +0.000. That splits what two elements cause together equally between them, and would add up to the first part if second order were exact.", "Orbital moments are means over a site's atoms, projected on orthogonalised (Löwdin) atomic orbitals, in second variation, and positive where parallel to the atom's spin.", "The dipolar part is summed over the spin density of the run without spin–orbit coupling. It leaves out each atom's field on itself, taking an atom to be all the points that lie nearest to it. With touching spheres as the atoms, it would be +0.015 meV per magnetic atom, in place of +0.019.", "In its projected form, r²SCAN sees the spin density only along the direction that is being tested, so a tilt of the spins away from that direction has no exchange field. Symmetry lets the spins cant when they lie along some of these directions. The projected form leaves out the energy of that canting, which can exceed the whole anisotropy, and reverse its sign.", "The finest k-mesh has 1,536 points. The directions' energies are summed on it by tetrahedra, which have no smearing but converge more slowly with the k-mesh. The density, the spin and orbital moments and the elements' shares have a Gaussian smearing of 0.1 eV. The PAW data and the cutoff, of 528 eV, are the defaults of the DFT code.", "The remaining notes are on the crystal's structure and ground state.", "The crystal's relaxation moved far from the starting structure."]}, "run_times": {"this_property": ["r²SCAN single point (22 atoms, 192 k-points, spin-polarised): 70 s on 8 vCPUs (Intel Xeon).", "NumPy and SciPy, dipolar sum over the spin density: 12 s on 8 vCPUs (Intel Xeon).", "r²SCAN single point with force-theorem magnetic anisotropy, continued from the converged state, 2 runs (22 atoms, 192 k-points, spin-polarised): 4.7 min and 15 min (1,536-point k-mesh for the non-self-consistent bands) on 8 vCPUs (Intel Xeon).", "Together these used 2.8 vCPU-hours."]}}